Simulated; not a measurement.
{"material": "amorphous Si₉₄Sc₆ oxynitride with 27% N", "family": "silicate, aluminate and oxynitride glasses", "design": {"Al": 0, "Mg": 0, "Sr": 0, "La": 0, "Y": 0, "Sc": 6, "Ta": 0, "Ti": 0, "nitrogen": 27}, "nominal_atomic_percent": {"Si": 34.36, "Sc": 2.19, "O": 46.32, "N": 17.13}, "method": "One small cell of this glass, which a learned potential quenched from the melt. r²SCAN in the DFT code relaxed the atoms without spin, in a cell whose volume the potential had set, and HSE06 was run on the result. A gap lies between a cell's highest filled and lowest empty levels at Γ, so tail and defect states count. The formation energy is from the elements' crystals and O₂ and N₂ molecules, with no correction. The quench is many orders of magnitude faster than any real melt's, and the glass has no hydrogen or pores, so a deposited film may be denser or lighter. This composition may crystallise, unmix or lose nitrogen when it is really melted.", "check_against_measurements": "None of these values has been checked against measurements.", "atoms_in_the_cell": {"N": 14, "O": 38, "Sc": 2, "Si": 28}, "shows_crystalline_order": false, "formation_energy_ev_per_atom": -2.349, "r2scan_gap_ev": 3.268, "hse06_gap_ev": 4.37, "relaxation": {"converged": true, "steps": 5, "energy_change_ev": -0.117, "largest_force_left_ev_per_angstrom": 0.048}, "structure_from_the_learned_potential": {"cubic_cell_side_angstrom": 10.278, "positions_angstrom": {"N": [[4.728, 10.221, 2.496], [9.107, 3.802, 8.61], [5.108, 8.601, 0.251], [0.259, 4.936, 3.062], [8.748, 8.906, 9.887], [0.432, 8.842, 5.469], [3.049, 6.85, 8.94], [0.155, 6.321, 9.463], [6.637, 3.5, 9.782], [2.371, 1.577, 1.401], [4.918, 3.781, 4.741], [6.815, 4.721, 7.229], [5.444, 2.627, 1.998], [2.023, 4.06, 5.018]], "O": [[9.162, 0.617, 4.733], [6.847, 1.175, 3.856], [8.813, 3.77, 1.131], [0.863, 2.31, 6.698], [8.532, 9.911, 6.977], [1.946, 6.63, 3.589], [5.37, 5.89, 9.558], [7.819, 5.977, 9.786], [6.24, 7.791, 2.7], [5.089, 1.206, 9.954], [2.235, 1.707, 8.928], [4.983, 7.852, 7.87], [3.449, 2.339, 6.595], [8.167, 5.768, 3.006], [7.907, 2.532, 6.092], [1.748, 7.936, 0.705], [2.25, 0.049, 6.874], [6.633, 9.879, 8.671], [2.236, 9.641, 2.956], [2.695, 7.77, 6.333], [9.42, 0.246, 1.893], [1.176, 3.732, 10.135], [3.809, 3.408, 10.186], [8.597, 1.458, 9.975], [1.304, 4.698, 7.659], [8.28, 7.559, 7.906], [1.049, 8.519, 8.283], [6.908, 0.194, 1.118], [5.687, 5.241, 2.46], [3.646, 7.681, 2.318], [6.323, 6.081, 4.856], [8.414, 8.242, 4.629], [3.252, 1.687, 4.013], [3.22, 4.386, 2.725], [8.575, 3.083, 3.603], [9.611, 4.447, 6.044], [4.298, 5.646, 6.602], [0.323, 8.145, 2.692]], "Sc": [[9.93, 6.91, 4.043], [0.294, 10.036, 3.345]], "Si": [[5.826, 10.075, 10.041], [1.543, 8.874, 6.737], [1.87, 4.954, 3.513], [3.687, 6.972, 7.304], [2.199, 1.576, 7.342], [4.811, 3.983, 2.981], [6.606, 6.303, 3.268], [1.527, 7.432, 9.454], [3.405, 2.952, 5.082], [8.345, 3.865, 6.992], [2.003, 7.915, 2.37], [5.988, 1.063, 2.489], [8.901, 7.12, 9.391], [5.248, 2.76, 0.234], [9.068, 4.329, 2.644], [8.031, 9.136, 8.295], [8.601, 0.071, 0.574], [0.374, 4.621, 9.025], [8.32, 3.081, 10.003], [3.138, 0.764, 2.607], [2.366, 2.566, 0.061], [8.115, 1.906, 4.601], [0.892, 3.906, 6.293], [5.624, 5.008, 5.885], [9.108, 9.362, 5.56], [6.65, 5.07, 9.01], [4.656, 7.341, 9.421], [4.938, 8.545, 2.008]]}}, "structure_relaxed_by_dft": {"cubic_cell_side_angstrom": 10.278, "positions_angstrom": {"N": [[4.731, 10.208, 2.482], [9.097, 3.794, 8.621], [5.133, 8.582, 0.255], [0.263, 4.943, 3.043], [8.751, 8.923, 9.873], [0.421, 8.831, 5.51], [3.068, 6.897, 8.919], [0.156, 6.322, 9.467], [6.624, 3.5, 9.807], [2.374, 1.594, 1.404], [4.901, 3.777, 4.746], [6.815, 4.724, 7.231], [5.404, 2.61, 1.995], [2.017, 4.067, 5.015]], "O": [[9.177, 0.635, 4.738], [6.844, 1.18, 3.854], [8.811, 3.746, 1.14], [0.849, 2.298, 6.682], [8.51, 9.928, 6.972], [1.932, 6.648, 3.574], [5.359, 5.874, 9.56], [7.818, 5.984, 9.776], [6.253, 7.754, 2.687], [5.075, 1.197, 9.969], [2.216, 1.717, 8.931], [5.045, 7.814, 7.859], [3.429, 2.362, 6.611], [8.171, 5.759, 3.005], [7.881, 2.523, 6.096], [1.775, 7.934, 0.705], [2.252, 0.057, 6.882], [6.627, 9.888, 8.675], [2.231, 9.63, 2.94], [2.725, 7.797, 6.331], [9.418, 0.286, 1.907], [1.173, 3.746, 10.16], [3.802, 3.418, 10.162], [8.604, 1.456, 9.977], [1.283, 4.673, 7.667], [8.29, 7.577, 7.901], [1.059, 8.505, 8.288], [6.912, 0.204, 1.125], [5.69, 5.212, 2.477], [3.673, 7.658, 2.309], [6.335, 6.062, 4.864], [8.432, 8.298, 4.581], [3.237, 1.677, 4.017], [3.211, 4.371, 2.717], [8.577, 3.09, 3.621], [9.592, 4.438, 6.057], [4.295, 5.654, 6.584], [0.328, 8.17, 2.656]], "Sc": [[9.952, 6.938, 4.012], [0.283, 10.022, 3.344]], "Si": [[5.824, 10.069, 10.055], [1.56, 8.878, 6.752], [1.869, 4.96, 3.508], [3.721, 6.994, 7.289], [2.184, 1.587, 7.345], [4.795, 3.97, 2.989], [6.614, 6.273, 3.274], [1.545, 7.429, 9.458], [3.393, 2.932, 5.091], [8.333, 3.852, 6.998], [2.031, 7.934, 2.366], [5.987, 1.066, 2.495], [8.907, 7.123, 9.377], [5.222, 2.752, 0.232], [9.075, 4.319, 2.647], [8.017, 9.144, 8.286], [8.612, 0.075, 0.585], [0.372, 4.618, 9.037], [8.303, 3.073, 10.014], [3.133, 0.764, 2.594], [2.36, 2.571, 0.062], [8.115, 1.904, 4.604], [0.875, 3.893, 6.29], [5.611, 4.999, 5.883], [9.109, 9.377, 5.565], [6.646, 5.067, 9.022], [4.674, 7.34, 9.41], [4.96, 8.531, 2.016]]}}, "run_times": ["a learned potential's quench at 7 K/ps in LAMMPS, 4 melts to a run, 4 runs (400 to 402 atoms): 4,833 to 4,953 s each on 4 vCPUs (AMD EPYC).", "a learned potential's quench of 6 small cells in LAMMPS (82 atoms): 233 s on 4 vCPUs (AMD EPYC).", "r²SCAN relaxation, 6 runs (77 to 82 atoms): 14 to 27 s each on 16 vCPUs (AMD EPYC).", "r²SCAN single point, 6 runs (77 to 82 atoms): 8 to 36 s each on 16 vCPUs (AMD EPYC, Intel Xeon).", "HSE06 single point, 6 runs (77 to 82 atoms): 22 to 97 s each on 16 vCPUs (AMD EPYC, Intel Xeon)."]}